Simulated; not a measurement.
{"film": "amorphous In–Ga–Zn oxide (In:Ga:Zn = 3:1:2)", "defect": "one F in place of an O", "method": "Plane-wave PAW DFT in our DFT code, at the one k-point (¼, ¼, ¼) and at the film's own fixed lattice. r²SCAN found the structures, with the middle of a smooth cutoff at 330 eV in the searches and then at 540 eV. HSE06, DD-PBE0 and HISS are single points at those structures, at 510 eV. DD-PBE0 has 1/ε∞ = 0.26 of exact exchange, by the film's calculated ε∞, and HISS is a double range-separated hybrid. An even number of electrons was relaxed without spin, and then tested for a lower magnetic state in r²SCAN, but not in the hybrids. \"HSE06, relaxed\" is no single point, but has each structure converged again in HSE06. At each charge DFT relaxed starting structures about the site. Where a first round of those gave a form of the wanted sort, with an even number of electrons, a learned potential proposed more. The lowest form of that sort was taken, which needn't be the lowest in the cell. Where hops were searched, it then settled, step by step, into any lower minimum that it reaches with its charge kept, either over less than 0.2 eV or, if that minimum is no hop away, by a way no higher than its lowest hop. The film wasn't annealed about it. At +1 it's the ion F⁻ at the chosen O's site, or within 2.5 Å of it. At −1, r²SCAN searched for a form that traps two further electrons on metals, of which one lies within 4.2 Å of that site or of the ion. Where there is none, or the level (+1/−1) lies over the conduction edge, it's a shallow donor as far as this search shows, and any such trap is at most metastable. Its starts had the ion at or beside its site, so that form and level are for an ion that has had no time to diffuse away. Parting into a neutral vacancy and a distant ion is often lower, and is estimated apart, where both were calculated. That adds the vacancy's formation energy to that of the added ion that is its cell's lowest in r²SCAN, with no interaction or barrier. Charge 0 wasn't searched, since all three traps of one electron that we tested gave it to the band in a larger cell. A hop moves the defect by over 1.5 Å, or changes which anions are bonded to each other. It keeps its charge all the way, and in r²SCAN has a barrier back of at least 0.15 eV. Ways on which the charge leaves for a band weren't aimed at, and don't count. A move of under 2.5 Å counts only if the ion both loses a metal and gains one. Changing places with an O was hardly searched. A hop may only cross the void that it's in, and leaving that can take several times as much, so the lowest doesn't show how mobile it is. Its hops were aimed at places between the film's atoms. Most leave its own site vacant, though an O may move in. Those by way of a second vacancy, which may be far lower, weren't searched. A hop's barrier is r²SCAN's highest saddle over the start, with no zero-point energy or correction for images. Where it has several, those within 0.1 eV of that one were tested too, and some lower ones, as where its prefactor is large. Its rate adds the waiting time over any of them that lengthens the wait by a quarter or more in some method. An untested one may still be the slowest. A rate is along that one way, and counts no time in any minimum but the start. A hop's end may fall further. A single hop may be undone, so these aren't the activation energies of diffusion. Rates are from harmonic transition-state theory with quantum modes and no thermal expansion, times Skodje and Truhlar's tunnelling factor for a parabolic barrier. A prefactor is one saddle's rate divided by exp(−barrier/kT), so it includes the zero-point energy, which the barrier leaves out. Every method's rate has r²SCAN's prefactor, in which any other mode within 15 cm⁻¹ of zero counts as 15. A hop is a site's lowest of its sort in r²SCAN, even where the defect would sooner ionise. A site has no value where none of that sort was converged, and may have none where its search suggests a lower one, so those that have one needn't be typical. Nor has it one in a method in which the hop is shallow, with a filled level at its start or a counted saddle over the conduction edge or within 0.3 eV of it. Of a site's hops that end with the same sort of bonds among anions, only the lowest counts, and none does where a lower way was left unjoined. Two sites that lead to one form and hop count once. Each quantity is over the sites that have it in all the methods shown, if there are at least four, and a method that lacks over a fifth of its sites isn't shown. Any groups are by the metals about the defect's anion at the start.", "film's_making": "The film is modelled by 7 cubic, periodic and stoichiometric cells of 168 atoms, with no surface and no hydrogen of their own. A learned potential cooled each from a melt, at 10 K/ps from 1,900 to 700 K, at no pressure. 1 more of this film's cells was dropped for beginning to crystallise. r²SCAN relaxed the cells to zero pressure, though a cube keeps a shear stress of about 1 GPa, and aged them: it put a vacancy (neutral, and +2) or a proton at each O, or a hydride beside each metal atom, relaxed, undid that and relaxed again, and kept any form that was over 0.04 eV lower with no O–O or metal–metal bond. A wider search can still find lower ones. A sputtered or ALD film isn't made so, and its structure may differ.", "known_errors": {"hops": "At 14 sites of seven such defects in two compositions, r²SCAN's search was repeated with about twice the starts and paths. Two, of F and Cl in an O's place, found lower starts and hadn't ended. Of the others' 14 lowest barriers, eight stayed within 0.05 eV, and six fell, by 3 to 23%, so a lower hop is often missed. Converged again in cells four times as large, in r²SCAN at the lower cutoff, 13 barriers moved by 0.06 eV (root mean square; 4% of their mean), and one of them by about 20%. Another, which moves 26 atoms, didn't converge there. At the same structures, 94 r²SCAN barriers, none of them O₂'s, differed in VASP by 0.05 eV (root mean square; 4% of their mean), and the oxide ion's by 9%. Against the RPA at the same structures, 131 barriers of F, Cl, N₂ and the oxide ion differed by 8% in r²SCAN, 4% in HSE06, 5% in DD-PBE0 and 14% in HISS (root mean squares, over their mean of 1.3 eV). These defects' prefactors weren't tested, and nor was the harmonic approximation."}, "lab_check": {"hops": "We know of no measured barrier or rate that is surely this defect's, so these values are unchecked."}, "density_g/cm³": 6.19, "sites": "14 in 7 cells, each an O that was chosen at random, apart from its cell's others", "of_which_are_in_a_lower_form_of_their_cell,_to_which_the_defect_led,_and_needn't_be_typical": 1, "sites_at_which_a_hop_was_found,_by_charge": {"+1": 14}, "the barrier of the lowest hop found at charge +1 (F moves to another place), in eV": {"sites": 13, "mean": {"r²SCAN": 1.25, "HSE06": 1.21, "DD-PBE0": 1.21, "HISS": 1.18, "HSE06, relaxed": 1.21}, "standard_deviation": {"r²SCAN": 0.58, "HSE06": 0.56, "DD-PBE0": 0.57, "HISS": 0.61, "HSE06, relaxed": 0.56}, "least": {"r²SCAN": 0.61, "HSE06": 0.45, "DD-PBE0": 0.44, "HISS": 0.25, "HSE06, relaxed": 0.42}, "most": {"r²SCAN": 2.27, "HSE06": 2.19, "DD-PBE0": 2.2, "HISS": 2.21, "HSE06, relaxed": 2.18}, "HSE06's_mean_by_the_metals": {"In2Zn": "0.72 at 3 sites", "In3": "1.53 at 3 sites"}}, "log10 of the rate per second of the lowest hop found at charge +1 (F moves to another place), at 100 °C": {"sites": 13, "mean": {"r²SCAN": -4.6, "HSE06": -4.1, "DD-PBE0": -4.0, "HISS": -3.7, "HSE06, relaxed": -4.1}, "standard_deviation": {"r²SCAN": 7.8, "HSE06": 7.5, "DD-PBE0": 7.5, "HISS": 7.9, "HSE06, relaxed": 7.5}}, "log10 of the rate per second of the lowest hop found at charge +1 (F moves to another place), at 250 °C": {"sites": 13, "mean": {"r²SCAN": 0.3, "HSE06": 0.7, "DD-PBE0": 0.7, "HISS": 0.9, "HSE06, relaxed": 0.6}, "standard_deviation": {"r²SCAN": 5.6, "HSE06": 5.4, "DD-PBE0": 5.4, "HISS": 5.6, "HSE06, relaxed": 5.4}}, "log10 of the rate per second of the lowest hop found at charge +1 (F moves to another place), at 400 °C": {"sites": 13, "mean": {"r²SCAN": 3.0, "HSE06": 3.3, "DD-PBE0": 3.3, "HISS": 3.5, "HSE06, relaxed": 3.3}, "standard_deviation": {"r²SCAN": 4.4, "HSE06": 4.2, "DD-PBE0": 4.2, "HISS": 4.3, "HSE06, relaxed": 4.2}}}